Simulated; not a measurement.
{"property": "ideal shear strength", "host": "Ge3N4", "host_structure": "β-Si3N4-type", "load": "shear on (1 1 -2 0) along [0 0 0 1]", "series": ["Ideal strengths of β-Si3N4-type Ge3N4", "The ideal strength of β-Si3N4-type crystals in shear on (1 1 -2 0) along [0 0 0 1]"], "definition": "The crystal's (1 1 -2 0) planes, whose normal is z, are sheared evenly towards [0 0 0 1], which is x, with its atoms and the other five stresses relaxed. The ideal strength is the first peak of the true stress against the engineering strain, along a path that keeps the cell's periodicity and the symmetry that the load leaves. It is an upper bound for a crystal with no defects, and real ones usually fail far below it.", "method": "r²SCAN, PBEsol and RPBE each relaxed the crystal and followed its own path, in VASP 6.6.1 (a patched build), in a cell of 14 atoms with 120 k-points and Gaussian smearing of 0.07 eV. All values are from plane waves to 600 eV and the PAW datasets Ge_d_GW and N_GW_new. Stresses were corrected for the basis's Pulay stress. An optimiser of ours relaxed whatever the load's symmetry leaves free, until what was left should change the stress by about 1% or 0.02 GPa, though a point, even the peak, can be some 6% high where the crystal is about to give way. The highest point was then nudged, within that symmetry, and relaxed again more tightly. A fall of under 2% or 0.03 GPa isn't counted as a peak. The peak is the highest calculated point, so its strain can be off by half a step, and its stress can be about 2% low. HSE06 is a single point at r²SCAN's peak, on 20 k-points. Its stress is the slope of its energy along that path, with r²SCAN's change to the finer mesh added, so it only estimates its own peak. The runs had no spin. r²SCAN's path was tested near its highest stress, and further back if it was unstable there. The test took the phonons by finite displacements (Phonopy), at Γ alone, and long waves in every direction from the elastic constants under that stress. It misses instabilities at other wavevectors, and any that has healed by that strain. Wavevectors are in the conventional cell's reciprocal vectors. Gaps are those on the k-mesh. There is no spin–orbit coupling, zero-point motion or temperature.", "known_errors": "On the cases calculated so far, the main method missed its check against published measurements, most of them taken from abstracts or at second hand: a crystal's lowest limit in shear differed from the stress at an indenter's first pop-in by 38% (1.9 GPa) at the median of 22 crystals, and was the higher in 12, and the order was right in 83% of the pairs whose measurements differ by over 30%. In a sample of cases, a finer k-mesh with less smearing moved most peaks by under 1%, but several metals' by up to 7%. Where a curve pauses, the mesh can also decide whether that pause counts as the first peak, and so change the value severalfold. Single points in a second code, our DFT code, on the same structures gave most peak stresses within 2%, and all over 1 GPa within 6%. Where PBEsol's peak was estimated in the same way as HSE06's, as a test, it missed that functional's own by 1% at the median, but by over 10% in a few cases.", "peak_stress_GPa": {"r2SCAN": 15.7, "PBEsol": 12.8, "RPBE": 13.4, "HSE06": 16.5}, "agreement": "The methods span 3.7 GPa, or 25% of their mean size.", "strain_at_the_peak_percent": {"r2SCAN": 28.0, "PBEsol": 24.9, "RPBE": 25.8}, "how_the_path_ends": {"r2SCAN": "The stress falls steeply or the crystal gives way between the peak and a strain of 28.4%.", "PBEsol": "The stress falls steeply or the crystal gives way between the peak and a strain of 25.4%.", "RPBE": "The stress falls steeply or the crystal gives way between the peak and a strain of 26.2%."}, "earlier_instability": "In r²SCAN the path becomes unstable at very roughly 25.5% strain and 14.9 GPa, which is 95% of its highest stress, by a long elastic wave that runs along about (-0.8, 0.4, 0.4) in x, y and z and moves the atoms along (0.1, 0.8, -0.6). The tests place it only between 14.6 and 15.7 GPa. Beyond that the crystal would leave this path. It may fail there, or turn into a less symmetric form that carries more, which wasn't followed.", "peak_stress_over_modulus_under_this_load_r2SCAN": 0.219, "unstrained_crystal": {"space_group": "P6_3/m (176)", "conventional_cell_to_which_the_indices_refer": {"r2SCAN": {"a_ang": 8.057, "c_ang": 3.087, "gamma": 120.0}, "PBEsol": {"a_ang": 8.053, "c_ang": 3.083, "gamma": 120.0}, "RPBE": {"a_ang": 8.175, "c_ang": 3.131, "gamma": 120.0}}, "modulus_under_this_load_from_the_elastic_constants_r2SCAN_GPa": 72, "the_same_from_a_parabola_through_the_path's_first_three_points_r2SCAN_GPa": 69, "structure_r2SCAN": {"cell_ang": [[0.0, 6.978, 4.029], [0.0, -6.978, 4.029], [3.087, 0.0, 0.0]], "atoms_ang": ["Ge 0.772 -4.143 3.764", "Ge 0.772 -1.188 2.588", "Ge 0.772 -1.647 5.734", "Ge 2.316 4.143 4.294", "Ge 2.316 1.188 5.469", "Ge 2.316 1.647 2.323", "N 0.772 2.118 1.439", "N 0.772 4.673 5.143", "N 0.772 0.188 5.504", "N 2.316 -2.118 6.618", "N 2.316 -4.673 2.914", "N 2.316 -0.188 2.553", "N 0.772 -2.326 4.029", "N 2.316 2.326 4.029"]}}, "path_r2SCAN": {"columns": ["strain_percent", "stress_GPa", "energy_meV_per_atom", "volume_change_percent", "strain_along_z_percent", "the_Ge–N_bond_that_stretches_most_ang", "gap_eV"], "rows": ["0.0 | 0.0 | 0.0 | 0.0 | 0.0 | 1.836 | 2.56", "1.4 | 0.97 | 0.5 | 0.0 | 0.0 | 1.836 | 2.55", "3.5 | 2.48 | 3.3 | 0.0 | 0.0 | 1.837 | 2.54", "7.0 | 4.84 | 13.3 | -0.1 | 0.0 | 1.84 | 2.51", "10.5 | 7.15 | 29.6 | -0.4 | -0.1 | 1.846 | 2.46", "14.0 | 9.31 | 52.1 | -0.6 | -0.2 | 1.855 | 2.4", "17.5 | 11.2 | 80.2 | -1.1 | -0.3 | 1.867 | 2.31", "21.0 | 13.0 | 113.5 | -1.7 | -0.4 | 1.881 | 2.22", "24.5 | 14.6 | 151.5 | -2.3 | -0.5 | 1.899 | 2.11", "28.0 | 15.7 | 193.8 | -3.0 | -0.6 | 1.918 | 1.98"]}, "tests_of_stability_r2SCAN": {"columns": ["strain_percent", "lowest_phonon", "stiffness_of_the_softest_long_wave_GPa"], "rows": ["17.5 | 3.31 THz at Γ | 48.2", "24.5 | 2.99 THz at Γ | 29.1", "28.0 | 1.78 THz at Γ | -76.3"]}, "path_PBEsol_strain_percent_and_stress_GPa": "0.0 0.0; 1.4 0.92; 3.5 2.28; 7.0 4.48; 10.5 6.53; 14.0 8.4; 17.5 10.1; 21.0 11.6; 24.5 12.8; 24.9 12.8", "path_RPBE_strain_percent_and_stress_GPa": "0.0 0.0; 1.4 0.94; 3.5 2.3; 7.0 4.54; 10.5 6.63; 14.0 8.57; 17.5 10.3; 21.0 11.9; 24.5 13.1; 25.4 13.4; 25.8 13.4", "at_the_highest_stress_r2SCAN": {"space_group": "P-1 (2)", "stresses_xx_yy_zz_yz_xz_xy_GPa_tension_positive": [-0.04, -0.03, -0.03, -0.02, 15.7, 0.01], "bonds_in_the_cell_with_their_lengths_unstrained_and_here_ang": ["2 Ge–N: 1.84 to 1.92", "2 Ge–N: 1.84 to 1.91", "2 Ge–N: 1.84 to 1.87", "2 Ge–N: 1.84 to 1.86", "6 Ge–N: 1.84 to 1.85", "2 Ge–N: 1.85 to 1.86", "2 Ge–N: 1.85 to 1.85", "2 Ge–N: 1.85 to 1.84", "4 Ge–N: 1.84 to 1.81"], "structure": {"cell_ang": [[1.011, 7.047, 4.004], [1.245, -6.952, 4.004], [3.004, 0.0, 0.0]], "atoms_ang": ["Ge 2.039 -4.126 3.732", "Ge 1.081 -1.157 2.601", "Ge 2.557 -1.657 5.608", "Ge 3.221 4.221 4.276", "Ge 4.179 1.252 5.406", "Ge 2.703 1.752 2.400", "N 1.168 2.253 1.461", "N 1.745 4.805 5.143", "N 2.676 0.173 5.499", "N 4.092 -2.158 6.547", "N 3.515 -4.710 2.864", "N 2.584 -0.078 2.509", "N 1.933 -2.274 3.902", "N 3.327 2.369 4.106"]}}, "gaps_there_on_HSE06's_mesh_eV": {"HSE06": 2.99, "r2SCAN": 1.98}, "run_times": ["r²SCAN relaxation of the crystal, in VASP (14 atoms): 576 s on 32 vCPUs (AMD EPYC).", "r²SCAN relaxations along the path, in VASP, 8 runs (14 atoms): 716 to 2,322 s each on 32 vCPUs (AMD EPYC, Intel Xeon).", "HSE06 single point at the peak, in VASP (14 atoms): 1,646 s on 32 vCPUs (AMD EPYC).", "r²SCAN single point at the peak, in VASP (14 atoms): 31 s on 32 vCPUs (AMD EPYC).", "r²SCAN phonons and stiffness of the unstrained crystal, in VASP (28 atoms): 2,872 s on 32 vCPUs (AMD EPYC).", "r²SCAN phonons and stiffness of the strained crystal, in VASP, 3 runs (14 atoms): 3,464 to 4,615 s each on 32 vCPUs (AMD EPYC, Intel Xeon).", "PBEsol relaxation of the crystal, in VASP (14 atoms): 115 s on 32 vCPUs (AMD EPYC).", "PBEsol relaxations along the path, in VASP, 3 runs (14 atoms): 271 to 1,853 s each on 32 vCPUs (AMD EPYC).", "RPBE relaxation of the crystal, in VASP (14 atoms): 133 s on 32 vCPUs (AMD EPYC).", "RPBE relaxations along the path, in VASP, 4 runs (14 atoms): 349 to 1,719 s each on 32 vCPUs (AMD EPYC, Intel Xeon)."]}